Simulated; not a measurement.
{"series": "Thermal ALD from Ru(cymene)(chd) and N2H4", "what_changes": "the film or its face", "about": "These values are gathered from the members' own records, and the series may have further members that aren't given here. A pair of members is compared in the methods that have both. The methods disagree on it if two put it in opposite orders, each by more than any stated margin, and it's otherwise too close to tell if one is within that margin. Signs are counted likewise. A percentage is null where the mean size is within the margin. Agreement between methods doesn't show that they're right.", "quantities": [{"quantity": "the lowest temperature at which the film grows, limited or not, in K", "methods_and_checks": ["Our own mean-field simulations of thermal ALD on one face of the film, every 25 °C from 50 to 650 °C, with rate constants from plane-wave DFT: rev-vdW-DF2's structures and vibrations, and each functional's single points. Doses are 10 Pa of the precursor for 2 s and 100 Pa of each co-reactant for 10 s. optB88-vdW is close kin to rev-vdW-DF2, and RPBE has no dispersion, which can give a molecule a false barrier to landing. The model has only the film's own surface and buries free carbon only where a quantity says so, so it can miss the decomposition that ends a real window. It assumes that by-products never return, so that an uphill cycle can run, that a dose of Si or B limits itself, and that just one layer of a compound film can react in a cycle, and mixes freely. It also assumes that H and a co-reactant's own species don't crowd the precursor's, though in DFT's layers they do. Many windows rest on that, so a note gives rev-vdW-DF2's value with shared crowding where it differs. Each cycle has its own list of steps, whose choice can change a carbon-bearing precursor's growth hundreds of times, and decide whether there is any. A full layer can jam, since a step's products need their whole size in it, which can give a false lack of growth. Growth can be very sensitive to those sizes: making one residue 7% smaller cut one cycle's a hundredfold, and giving fragments that differ only in H their own sizes, in place of one, moved some onsets by over 200 K, in several functionals alike. Growth counts as the film's where it's near its composition, the precursor doesn't go on depositing with its residues, and no one foreign solid stays favoured, with over one atom a nm² of its foreign elements on the face, through all the doses (in unlimited growth, the precursor's) of the last cycle, or of most of the last ones where they swing. One usually is after some dose, so a real film may be impure. Growth doesn't count as self-limited where a longer dose of the precursor, or of a co-reactant with Al or Zn, was found to raise the deposit steeply, to several layers. All four functionals put every checked deposition from a halide, a carbonyl or RuO4 too far uphill, by about half of its enthalpy's mean size, so a lack of growth, or etching, may be false even where they agree. This model missed our pass mark against published processes (70% of each outcome right, and temperatures within 50 K, better than guessing their median and 75% in order). So did an earlier version, whose cases guided its changes. It ran at its own doses, on flat faces, and is fitted to no case, but wasn't built blind to any. Growth counted, self-limited or not, at any temperature that the paper tried, unless one foreign solid stayed favoured. The figures are rev-vdW-DF2's. Its new cases are too few for a pass. Of 6 processes that grew the metal, it grew it in 3, but all of those are just old cases with one more dose. In 6 that grew an oxide or a nitride, it grew no metal, but nothing else either. For 7 precursors, its temperatures of decomposition were a mean 219 K from the published ones (42% of the absolute temperature; +162 K with its sign), or 120 K (23%; +40 K) if their carbon can become graphite, against 85 K for guessing their median. Many of the published ones are only upper bounds, and one is disputed. On the old cases, which are no test of the changes, it grew the metal in 19 of the 24 that did (RPBE in 4, and rev-vdW-DF2 in 2 if every adsorbate crowds every other), and wrongly in 3 of the 11 that didn't. It was off by 78 K (16%; +58 K) in 18 lowest reported temperatures of growth, against 47 K for guessing, and by 267 K (50%; +255 K) in 8 of decomposition, or 126 K (24%; +37 K) with graphite, against 86 K. Temperatures outside 50 to 650 °C count as those ends, and without graphite 9 of the 15 precursors didn't decompose below 650 °C. Most of the processes that grew the metal burn the ligands of Ru, Rh or Ir, and none confirms the model's growth from a chloride, or of a silicide or an aluminide. The model also missed our pass mark on published processes for Co, Cu, Ni, Pt, W and four nitrides, with no silicide or aluminide among them. They were listed beforehand, but the model was then changed after runs on closely related cycles, and a few weren't calculated. In rev-vdW-DF2 it grew the metal in 13 of 15 that did (7 if every adsorbate crowds every other, and 4 in RPBE), though two of those were only a Cu precursor's own decomposition. The count stayed at 13 until more of nitrogen's steps were added, which made it 14, but that came after these results had been seen, so the gain is no test. It grew the metal in just 2 of 12 more that had been set aside as poorer tests. It grew a conducting nitride in 2 of 10 that did, and only from 450 °C. Of 28 that gave an oxide, another nitride or nothing, it wrongly grew the conductor in 11 (4 with that crowding), and nothing in 14. With O₂ or O₃ as the only co-reactant, all 12 processes of Co, Cu, Ni and W really gave oxides, but it gave the metal in 7. It was off by a mean 122 K (23% of the absolute temperature; +89 K with its sign) in 11 lowest reported temperatures of growth, most of all on the nitrides, against 79 K for guessing their median. In 11 temperatures of decomposition, many only bounds and none on Cu or Ni, it was off by 264 K (51%; +264 K), or 135 K (26%; +84 K) with graphite, against 66 K. Those figures count as 650 °C the 2 that didn't grow below that, and the 7 that didn't decompose (1 with graphite)."], "members": [{"member": "Ru(0001)", "note": "None up to 923 K in RPBE. With shared crowding, 823 K. The cycles already deposit from 723 K in r²SCAN+rVV10 (solid C) and 598 K in optB88-vdW (solid C), and only the favouring of that solid keeps this from counting. How much of it would form wasn't calculated. At 400 °C rev-vdW-DF2 favours solid C after Ru(cymene)(chd), by 0.81 eV an atom. The model keeps such atoms on top, for another dose to remove, so a real film may be less pure, or that solid. The precursor's carbon has no sink in the model's main runs, so any that stays shuts the face, and limits the growth by assumption. A lack of deposition by the precursor alone, or a window's upper end, is therefore no sign that it's stable. In the other limit, if its carbon can also become graphite with no barrier, which may be too easy, the precursor alone first goes on depositing at 250 °C in rev-vdW-DF2. Only bare C atoms and chains become graphite, so any other fragments can jam the face, and delay that by over 100 K. At 400 °C in r²SCAN+rVV10; 325 °C in optB88-vdW the cycles don't settle, but swing, and their mean is given. Such swings need the model's uniform layer, and may not be real.", "rev-vdW-DF2": 648.0, "r²SCAN+rVV10": 748.0, "optB88-vdW": 623.0}, {"member": "Ru(10-11)", "note": "None up to 923 K in RPBE. With shared crowding, 698 K. The cycles already deposit from 573 K in rev-vdW-DF2 (solid C), and only the favouring of that solid keeps this from counting. How much of it would form wasn't calculated. At 375 °C rev-vdW-DF2 favours solid C after Ru(cymene)(chd), by 0.47 eV an atom. The model keeps such atoms on top, for another dose to remove, so a real film may be less pure, or that solid. The precursor's carbon has no sink in the model's main runs, so any that stays shuts the face, and limits the growth by assumption. A lack of deposition by the precursor alone, or a window's upper end, is therefore no sign that it's stable. In the other limit, if its carbon can also become graphite with no barrier, which may be too easy, the precursor alone first goes on depositing at 300 °C in rev-vdW-DF2. Only bare C atoms and chains become graphite, so any other fragments can jam the face, and delay that by over 100 K.", "rev-vdW-DF2": 623.0, "r²SCAN+rVV10": 673.0, "optB88-vdW": 598.0}, {"member": "Ru(10-15)", "note": "None up to 923 K in optB88-vdW. With shared crowding, 898 K. The cycles already deposit from 423 K in rev-vdW-DF2 (solid C), 573 K in r²SCAN+rVV10 (solid C), 448 K in optB88-vdW (solid C) and 398 K in RPBE (solid C), and only the favouring of that solid keeps this from counting. How much of it would form wasn't calculated. At 400 °C rev-vdW-DF2 favours solid C after Ru(cymene)(chd), by 0.36 eV an atom. The model keeps such atoms on top, for another dose to remove, so a real film may be less pure, or that solid. In the model all sites are alike, and each fragment and top has the best place that was found, so on this face every site can act as the step's edge, and the terraces have no paths of their own. As the precursor lands, a ligand already lets go of much of its hold on the metal, so its binding includes that, and its first barriers aren't those of the whole molecule. Whether a search finds such a form is partly chance, and can make similar precursors' binding differ by over 2 eV. The precursor's carbon has no sink in the model's main runs, so any that stays shuts the face, and limits the growth by assumption. A lack of deposition by the precursor alone, or a window's upper end, is therefore no sign that it's stable. In the other limit, if its carbon can also become graphite with no barrier, which may be too easy, the precursor alone first goes on depositing at 225 °C in rev-vdW-DF2. Only bare C atoms and chains become graphite, so any other fragments can jam the face, and delay that by over 100 K. Growth counts as self-limited at 400 to 425 and 550 to 650 °C in rev-vdW-DF2, though it's unlimited at a lower temperature. Only thresholds tell the two apart, so it may still rise in step with the dose. At 275 °C in r²SCAN+rVV10, where no growth is given, Ru starts to deposit within 200 more cycles, though perhaps not as the pure film. A functional was run so long at one temperature at most, so growth may start late at others too.", "rev-vdW-DF2": 673.0, "r²SCAN+rVV10": 673.0, "RPBE": 748.0}], "agreement": {"margin": 25.0, "all methods but RPBE": {"on_each_member's_sign": {"agree": 3, "disagree": 0}, "on_each_pair's_order": {"agree": 0, "disagree": 0, "too_close_to_tell": 3}}, "all methods": {"on_each_member's_sign": {"agree": 3, "disagree": 0}, "on_each_pair's_order": {"agree": 0, "disagree": 0, "too_close_to_tell": 3}}, "r²SCAN+rVV10 against rev-vdW-DF2": {"on_each_member's_sign": {"agree": 3, "disagree": 0}, "on_each_pair's_order": {"agree": 0, "disagree": 0, "too_close_to_tell": 3}, "mean_difference": 50.0, "mean_absolute_difference_as_percent_of_the_mean_size": 7.7, "mean_absolute_difference_in_changes_between_members_as_percent_of_their_mean_size": 200.0}, "optB88-vdW against rev-vdW-DF2": {"on_each_member's_sign": {"agree": 2, "disagree": 0}, "on_each_pair's_order": {"agree": 0, "disagree": 0, "too_close_to_tell": 1}, "mean_difference": -25.0, "mean_absolute_difference_as_percent_of_the_mean_size": 3.9, "mean_absolute_difference_in_changes_between_members_as_percent_of_their_mean_size": null}}}, {"quantity": "the lowest temperature at which one dose of the precursor by itself leaves a C atom a nm² in broken ligands, in K", "methods_and_checks": ["Our own mean-field simulations of thermal ALD on one face of the film, every 25 °C from 50 to 650 °C, with rate constants from plane-wave DFT: rev-vdW-DF2's structures and vibrations, and each functional's single points. Doses are 10 Pa of the precursor for 2 s and 100 Pa of each co-reactant for 10 s. optB88-vdW is close kin to rev-vdW-DF2, and RPBE has no dispersion, which can give a molecule a false barrier to landing. The model has only the film's own surface and buries free carbon only where a quantity says so, so it can miss the decomposition that ends a real window. It assumes that by-products never return, so that an uphill cycle can run, that a dose of Si or B limits itself, and that just one layer of a compound film can react in a cycle, and mixes freely. It also assumes that H and a co-reactant's own species don't crowd the precursor's, though in DFT's layers they do. Many windows rest on that, so a note gives rev-vdW-DF2's value with shared crowding where it differs. Each cycle has its own list of steps, whose choice can change a carbon-bearing precursor's growth hundreds of times, and decide whether there is any. A full layer can jam, since a step's products need their whole size in it, which can give a false lack of growth. Growth can be very sensitive to those sizes: making one residue 7% smaller cut one cycle's a hundredfold, and giving fragments that differ only in H their own sizes, in place of one, moved some onsets by over 200 K, in several functionals alike. Growth counts as the film's where it's near its composition, the precursor doesn't go on depositing with its residues, and no one foreign solid stays favoured, with over one atom a nm² of its foreign elements on the face, through all the doses (in unlimited growth, the precursor's) of the last cycle, or of most of the last ones where they swing. One usually is after some dose, so a real film may be impure. Growth doesn't count as self-limited where a longer dose of the precursor, or of a co-reactant with Al or Zn, was found to raise the deposit steeply, to several layers. All four functionals put every checked deposition from a halide, a carbonyl or RuO4 too far uphill, by about half of its enthalpy's mean size, so a lack of growth, or etching, may be false even where they agree. This model missed our pass mark against published processes (70% of each outcome right, and temperatures within 50 K, better than guessing their median and 75% in order). So did an earlier version, whose cases guided its changes. It ran at its own doses, on flat faces, and is fitted to no case, but wasn't built blind to any. Growth counted, self-limited or not, at any temperature that the paper tried, unless one foreign solid stayed favoured. The figures are rev-vdW-DF2's. Its new cases are too few for a pass. Of 6 processes that grew the metal, it grew it in 3, but all of those are just old cases with one more dose. In 6 that grew an oxide or a nitride, it grew no metal, but nothing else either. For 7 precursors, its temperatures of decomposition were a mean 219 K from the published ones (42% of the absolute temperature; +162 K with its sign), or 120 K (23%; +40 K) if their carbon can become graphite, against 85 K for guessing their median. Many of the published ones are only upper bounds, and one is disputed. On the old cases, which are no test of the changes, it grew the metal in 19 of the 24 that did (RPBE in 4, and rev-vdW-DF2 in 2 if every adsorbate crowds every other), and wrongly in 3 of the 11 that didn't. It was off by 78 K (16%; +58 K) in 18 lowest reported temperatures of growth, against 47 K for guessing, and by 267 K (50%; +255 K) in 8 of decomposition, or 126 K (24%; +37 K) with graphite, against 86 K. Temperatures outside 50 to 650 °C count as those ends, and without graphite 9 of the 15 precursors didn't decompose below 650 °C. Most of the processes that grew the metal burn the ligands of Ru, Rh or Ir, and none confirms the model's growth from a chloride, or of a silicide or an aluminide. The model also missed our pass mark on published processes for Co, Cu, Ni, Pt, W and four nitrides, with no silicide or aluminide among them. They were listed beforehand, but the model was then changed after runs on closely related cycles, and a few weren't calculated. In rev-vdW-DF2 it grew the metal in 13 of 15 that did (7 if every adsorbate crowds every other, and 4 in RPBE), though two of those were only a Cu precursor's own decomposition. The count stayed at 13 until more of nitrogen's steps were added, which made it 14, but that came after these results had been seen, so the gain is no test. It grew the metal in just 2 of 12 more that had been set aside as poorer tests. It grew a conducting nitride in 2 of 10 that did, and only from 450 °C. Of 28 that gave an oxide, another nitride or nothing, it wrongly grew the conductor in 11 (4 with that crowding), and nothing in 14. With O₂ or O₃ as the only co-reactant, all 12 processes of Co, Cu, Ni and W really gave oxides, but it gave the metal in 7. It was off by a mean 122 K (23% of the absolute temperature; +89 K with its sign) in 11 lowest reported temperatures of growth, most of all on the nitrides, against 79 K for guessing their median. In 11 temperatures of decomposition, many only bounds and none on Cu or Ni, it was off by 264 K (51%; +264 K), or 135 K (26%; +84 K) with graphite, against 66 K. Those figures count as 650 °C the 2 that didn't grow below that, and the 7 that didn't decompose (1 with graphite)."], "members": [{"member": "Ru(0001)", "note": "None up to 923 K in RPBE. Perhaps lower in rev-vdW-DF2, r²SCAN+rVV10 and optB88-vdW. The precursor's carbon has no sink in the model's main runs, so any that stays shuts the face, and limits the growth by assumption. A lack of deposition by the precursor alone, or a window's upper end, is therefore no sign that it's stable. In the other limit, if its carbon can also become graphite with no barrier, which may be too easy, the precursor alone first goes on depositing at 250 °C in rev-vdW-DF2. Only bare C atoms and chains become graphite, so any other fragments can jam the face, and delay that by over 100 K.", "rev-vdW-DF2": 323.0, "r²SCAN+rVV10": 323.0, "optB88-vdW": 323.0}, {"member": "Ru(10-11)", "note": "None up to 923 K in RPBE. Perhaps lower in rev-vdW-DF2, r²SCAN+rVV10 and optB88-vdW. The precursor's carbon has no sink in the model's main runs, so any that stays shuts the face, and limits the growth by assumption. A lack of deposition by the precursor alone, or a window's upper end, is therefore no sign that it's stable. In the other limit, if its carbon can also become graphite with no barrier, which may be too easy, the precursor alone first goes on depositing at 300 °C in rev-vdW-DF2. Only bare C atoms and chains become graphite, so any other fragments can jam the face, and delay that by over 100 K.", "rev-vdW-DF2": 323.0, "r²SCAN+rVV10": 323.0, "optB88-vdW": 323.0}, {"member": "Ru(10-15)", "note": "Perhaps lower in rev-vdW-DF2, r²SCAN+rVV10, optB88-vdW and RPBE. In the model all sites are alike, and each fragment and top has the best place that was found, so on this face every site can act as the step's edge, and the terraces have no paths of their own. As the precursor lands, a ligand already lets go of much of its hold on the metal, so its binding includes that, and its first barriers aren't those of the whole molecule. Whether a search finds such a form is partly chance, and can make similar precursors' binding differ by over 2 eV. The precursor's carbon has no sink in the model's main runs, so any that stays shuts the face, and limits the growth by assumption. A lack of deposition by the precursor alone, or a window's upper end, is therefore no sign that it's stable. In the other limit, if its carbon can also become graphite with no barrier, which may be too easy, the precursor alone first goes on depositing at 225 °C in rev-vdW-DF2. Only bare C atoms and chains become graphite, so any other fragments can jam the face, and delay that by over 100 K.", "rev-vdW-DF2": 323.0, "r²SCAN+rVV10": 323.0, "optB88-vdW": 323.0, "RPBE": 323.0}], "agreement": {"margin": 25.0, "all methods but RPBE": {"on_each_member's_sign": {"agree": 3, "disagree": 0}, "on_each_pair's_order": {"agree": 0, "disagree": 0, "too_close_to_tell": 3}}, "all methods": {"on_each_member's_sign": {"agree": 3, "disagree": 0}, "on_each_pair's_order": {"agree": 0, "disagree": 0, "too_close_to_tell": 3}}, "r²SCAN+rVV10 against rev-vdW-DF2": {"on_each_member's_sign": {"agree": 3, "disagree": 0}, "on_each_pair's_order": {"agree": 0, "disagree": 0, "too_close_to_tell": 3}, "mean_difference": 0.0, "mean_absolute_difference_as_percent_of_the_mean_size": 0.0, "mean_absolute_difference_in_changes_between_members_as_percent_of_their_mean_size": null}, "optB88-vdW against rev-vdW-DF2": {"on_each_member's_sign": {"agree": 3, "disagree": 0}, "on_each_pair's_order": {"agree": 0, "disagree": 0, "too_close_to_tell": 3}, "mean_difference": 0.0, "mean_absolute_difference_as_percent_of_the_mean_size": 0.0, "mean_absolute_difference_in_changes_between_members_as_percent_of_their_mean_size": null}}}, {"quantity": "the lowest temperature at which the precursor by itself goes on depositing if its carbon can also become graphite with no barrier, in K", "methods_and_checks": ["Our own mean-field simulations of thermal ALD on one face of the film, every 25 °C from 50 to 650 °C, with rate constants from plane-wave DFT: rev-vdW-DF2's structures and vibrations, and each functional's single points. Doses are 10 Pa of the precursor for 2 s and 100 Pa of each co-reactant for 10 s. optB88-vdW is close kin to rev-vdW-DF2, and RPBE has no dispersion, which can give a molecule a false barrier to landing. The model has only the film's own surface and buries free carbon only where a quantity says so, so it can miss the decomposition that ends a real window. It assumes that by-products never return, so that an uphill cycle can run, that a dose of Si or B limits itself, and that just one layer of a compound film can react in a cycle, and mixes freely. It also assumes that H and a co-reactant's own species don't crowd the precursor's, though in DFT's layers they do. Many windows rest on that, so a note gives rev-vdW-DF2's value with shared crowding where it differs. Each cycle has its own list of steps, whose choice can change a carbon-bearing precursor's growth hundreds of times, and decide whether there is any. A full layer can jam, since a step's products need their whole size in it, which can give a false lack of growth. Growth can be very sensitive to those sizes: making one residue 7% smaller cut one cycle's a hundredfold, and giving fragments that differ only in H their own sizes, in place of one, moved some onsets by over 200 K, in several functionals alike. Growth counts as the film's where it's near its composition, the precursor doesn't go on depositing with its residues, and no one foreign solid stays favoured, with over one atom a nm² of its foreign elements on the face, through all the doses (in unlimited growth, the precursor's) of the last cycle, or of most of the last ones where they swing. One usually is after some dose, so a real film may be impure. Growth doesn't count as self-limited where a longer dose of the precursor, or of a co-reactant with Al or Zn, was found to raise the deposit steeply, to several layers. All four functionals put every checked deposition from a halide, a carbonyl or RuO4 too far uphill, by about half of its enthalpy's mean size, so a lack of growth, or etching, may be false even where they agree. This model missed our pass mark against published processes (70% of each outcome right, and temperatures within 50 K, better than guessing their median and 75% in order). So did an earlier version, whose cases guided its changes. It ran at its own doses, on flat faces, and is fitted to no case, but wasn't built blind to any. Growth counted, self-limited or not, at any temperature that the paper tried, unless one foreign solid stayed favoured. The figures are rev-vdW-DF2's. Its new cases are too few for a pass. Of 6 processes that grew the metal, it grew it in 3, but all of those are just old cases with one more dose. In 6 that grew an oxide or a nitride, it grew no metal, but nothing else either. For 7 precursors, its temperatures of decomposition were a mean 219 K from the published ones (42% of the absolute temperature; +162 K with its sign), or 120 K (23%; +40 K) if their carbon can become graphite, against 85 K for guessing their median. Many of the published ones are only upper bounds, and one is disputed. On the old cases, which are no test of the changes, it grew the metal in 19 of the 24 that did (RPBE in 4, and rev-vdW-DF2 in 2 if every adsorbate crowds every other), and wrongly in 3 of the 11 that didn't. It was off by 78 K (16%; +58 K) in 18 lowest reported temperatures of growth, against 47 K for guessing, and by 267 K (50%; +255 K) in 8 of decomposition, or 126 K (24%; +37 K) with graphite, against 86 K. Temperatures outside 50 to 650 °C count as those ends, and without graphite 9 of the 15 precursors didn't decompose below 650 °C. Most of the processes that grew the metal burn the ligands of Ru, Rh or Ir, and none confirms the model's growth from a chloride, or of a silicide or an aluminide. The model also missed our pass mark on published processes for Co, Cu, Ni, Pt, W and four nitrides, with no silicide or aluminide among them. They were listed beforehand, but the model was then changed after runs on closely related cycles, and a few weren't calculated. In rev-vdW-DF2 it grew the metal in 13 of 15 that did (7 if every adsorbate crowds every other, and 4 in RPBE), though two of those were only a Cu precursor's own decomposition. The count stayed at 13 until more of nitrogen's steps were added, which made it 14, but that came after these results had been seen, so the gain is no test. It grew the metal in just 2 of 12 more that had been set aside as poorer tests. It grew a conducting nitride in 2 of 10 that did, and only from 450 °C. Of 28 that gave an oxide, another nitride or nothing, it wrongly grew the conductor in 11 (4 with that crowding), and nothing in 14. With O₂ or O₃ as the only co-reactant, all 12 processes of Co, Cu, Ni and W really gave oxides, but it gave the metal in 7. It was off by a mean 122 K (23% of the absolute temperature; +89 K with its sign) in 11 lowest reported temperatures of growth, most of all on the nitrides, against 79 K for guessing their median. In 11 temperatures of decomposition, many only bounds and none on Cu or Ni, it was off by 264 K (51%; +264 K), or 135 K (26%; +84 K) with graphite, against 66 K. Those figures count as 650 °C the 2 that didn't grow below that, and the 7 that didn't decompose (1 with graphite)."], "members": [{"member": "Ru(0001)", "note": "No temperature can be given in RPBE. The precursor's carbon has no sink in the model's main runs, so any that stays shuts the face, and limits the growth by assumption. A lack of deposition by the precursor alone, or a window's upper end, is therefore no sign that it's stable. In the other limit, if its carbon can also become graphite with no barrier, which may be too easy, the precursor alone first goes on depositing at 250 °C in rev-vdW-DF2. Only bare C atoms and chains become graphite, so any other fragments can jam the face, and delay that by over 100 K.", "rev-vdW-DF2": 523.0, "r²SCAN+rVV10": 573.0, "optB88-vdW": 498.0}, {"member": "Ru(10-11)", "note": "No temperature can be given in RPBE. The precursor's carbon has no sink in the model's main runs, so any that stays shuts the face, and limits the growth by assumption. A lack of deposition by the precursor alone, or a window's upper end, is therefore no sign that it's stable. In the other limit, if its carbon can also become graphite with no barrier, which may be too easy, the precursor alone first goes on depositing at 300 °C in rev-vdW-DF2. Only bare C atoms and chains become graphite, so any other fragments can jam the face, and delay that by over 100 K.", "rev-vdW-DF2": 573.0, "r²SCAN+rVV10": 623.0, "optB88-vdW": 573.0}, {"member": "Ru(10-15)", "note": "With shared crowding, 423 K. In the model all sites are alike, and each fragment and top has the best place that was found, so on this face every site can act as the step's edge, and the terraces have no paths of their own. As the precursor lands, a ligand already lets go of much of its hold on the metal, so its binding includes that, and its first barriers aren't those of the whole molecule. Whether a search finds such a form is partly chance, and can make similar precursors' binding differ by over 2 eV. The precursor's carbon has no sink in the model's main runs, so any that stays shuts the face, and limits the growth by assumption. A lack of deposition by the precursor alone, or a window's upper end, is therefore no sign that it's stable. In the other limit, if its carbon can also become graphite with no barrier, which may be too easy, the precursor alone first goes on depositing at 225 °C in rev-vdW-DF2. Only bare C atoms and chains become graphite, so any other fragments can jam the face, and delay that by over 100 K.", "rev-vdW-DF2": 498.0, "r²SCAN+rVV10": 548.0, "optB88-vdW": 448.0, "RPBE": 398.0}], "agreement": {"margin": 25.0, "all methods but RPBE": {"on_each_member's_sign": {"agree": 3, "disagree": 0}, "on_each_pair's_order": {"agree": 2, "disagree": 0, "too_close_to_tell": 1}}, "all methods": {"on_each_member's_sign": {"agree": 3, "disagree": 0}, "on_each_pair's_order": {"agree": 2, "disagree": 0, "too_close_to_tell": 1}}, "r²SCAN+rVV10 against rev-vdW-DF2": {"on_each_member's_sign": {"agree": 3, "disagree": 0}, "on_each_pair's_order": {"agree": 2, "disagree": 0, "too_close_to_tell": 1}, "mean_difference": 50.0, "mean_absolute_difference_as_percent_of_the_mean_size": 9.4, "mean_absolute_difference_in_changes_between_members_as_percent_of_their_mean_size": 0.0}, "optB88-vdW against rev-vdW-DF2": {"on_each_member's_sign": {"agree": 3, "disagree": 0}, "on_each_pair's_order": {"agree": 2, "disagree": 0, "too_close_to_tell": 1}, "mean_difference": -25.0, "mean_absolute_difference_as_percent_of_the_mean_size": 4.7, "mean_absolute_difference_in_changes_between_members_as_percent_of_their_mean_size": 66.7}}}, {"quantity": "the width of the film's window of self-limited growth up to 400 °C, in K (25 for each temperature in it)", "methods_and_checks": ["Our own mean-field simulations of thermal ALD on one face of the film, every 25 °C from 50 to 650 °C, with rate constants from plane-wave DFT: rev-vdW-DF2's structures and vibrations, and each functional's single points. Doses are 10 Pa of the precursor for 2 s and 100 Pa of each co-reactant for 10 s. optB88-vdW is close kin to rev-vdW-DF2, and RPBE has no dispersion, which can give a molecule a false barrier to landing. The model has only the film's own surface and buries free carbon only where a quantity says so, so it can miss the decomposition that ends a real window. It assumes that by-products never return, so that an uphill cycle can run, that a dose of Si or B limits itself, and that just one layer of a compound film can react in a cycle, and mixes freely. It also assumes that H and a co-reactant's own species don't crowd the precursor's, though in DFT's layers they do. Many windows rest on that, so a note gives rev-vdW-DF2's value with shared crowding where it differs. Each cycle has its own list of steps, whose choice can change a carbon-bearing precursor's growth hundreds of times, and decide whether there is any. A full layer can jam, since a step's products need their whole size in it, which can give a false lack of growth. Growth can be very sensitive to those sizes: making one residue 7% smaller cut one cycle's a hundredfold, and giving fragments that differ only in H their own sizes, in place of one, moved some onsets by over 200 K, in several functionals alike. Growth counts as the film's where it's near its composition, the precursor doesn't go on depositing with its residues, and no one foreign solid stays favoured, with over one atom a nm² of its foreign elements on the face, through all the doses (in unlimited growth, the precursor's) of the last cycle, or of most of the last ones where they swing. One usually is after some dose, so a real film may be impure. Growth doesn't count as self-limited where a longer dose of the precursor, or of a co-reactant with Al or Zn, was found to raise the deposit steeply, to several layers. All four functionals put every checked deposition from a halide, a carbonyl or RuO4 too far uphill, by about half of its enthalpy's mean size, so a lack of growth, or etching, may be false even where they agree. This model missed our pass mark against published processes (70% of each outcome right, and temperatures within 50 K, better than guessing their median and 75% in order). So did an earlier version, whose cases guided its changes. It ran at its own doses, on flat faces, and is fitted to no case, but wasn't built blind to any. Growth counted, self-limited or not, at any temperature that the paper tried, unless one foreign solid stayed favoured. The figures are rev-vdW-DF2's. Its new cases are too few for a pass. Of 6 processes that grew the metal, it grew it in 3, but all of those are just old cases with one more dose. In 6 that grew an oxide or a nitride, it grew no metal, but nothing else either. For 7 precursors, its temperatures of decomposition were a mean 219 K from the published ones (42% of the absolute temperature; +162 K with its sign), or 120 K (23%; +40 K) if their carbon can become graphite, against 85 K for guessing their median. Many of the published ones are only upper bounds, and one is disputed. On the old cases, which are no test of the changes, it grew the metal in 19 of the 24 that did (RPBE in 4, and rev-vdW-DF2 in 2 if every adsorbate crowds every other), and wrongly in 3 of the 11 that didn't. It was off by 78 K (16%; +58 K) in 18 lowest reported temperatures of growth, against 47 K for guessing, and by 267 K (50%; +255 K) in 8 of decomposition, or 126 K (24%; +37 K) with graphite, against 86 K. Temperatures outside 50 to 650 °C count as those ends, and without graphite 9 of the 15 precursors didn't decompose below 650 °C. Most of the processes that grew the metal burn the ligands of Ru, Rh or Ir, and none confirms the model's growth from a chloride, or of a silicide or an aluminide. The model also missed our pass mark on published processes for Co, Cu, Ni, Pt, W and four nitrides, with no silicide or aluminide among them. They were listed beforehand, but the model was then changed after runs on closely related cycles, and a few weren't calculated. In rev-vdW-DF2 it grew the metal in 13 of 15 that did (7 if every adsorbate crowds every other, and 4 in RPBE), though two of those were only a Cu precursor's own decomposition. The count stayed at 13 until more of nitrogen's steps were added, which made it 14, but that came after these results had been seen, so the gain is no test. It grew the metal in just 2 of 12 more that had been set aside as poorer tests. It grew a conducting nitride in 2 of 10 that did, and only from 450 °C. Of 28 that gave an oxide, another nitride or nothing, it wrongly grew the conductor in 11 (4 with that crowding), and nothing in 14. With O₂ or O₃ as the only co-reactant, all 12 processes of Co, Cu, Ni and W really gave oxides, but it gave the metal in 7. It was off by a mean 122 K (23% of the absolute temperature; +89 K with its sign) in 11 lowest reported temperatures of growth, most of all on the nitrides, against 79 K for guessing their median. In 11 temperatures of decomposition, many only bounds and none on Cu or Ni, it was off by 264 K (51%; +264 K), or 135 K (26%; +84 K) with graphite, against 66 K. Those figures count as 650 °C the 2 that didn't grow below that, and the 7 that didn't decompose (1 with graphite)."], "members": [{"member": "Ru(0001)", "note": "With shared crowding, 0 K. The precursor's own deposition leaves 0 K of rev-vdW-DF2's window if its carbon can also become graphite with no barrier. At 400 °C rev-vdW-DF2 favours solid C after Ru(cymene)(chd), by 0.81 eV an atom. The model keeps such atoms on top, for another dose to remove, so a real film may be less pure, or that solid. The precursor's carbon has no sink in the model's main runs, so any that stays shuts the face, and limits the growth by assumption. A lack of deposition by the precursor alone, or a window's upper end, is therefore no sign that it's stable. In the other limit, if its carbon can also become graphite with no barrier, which may be too easy, the precursor alone first goes on depositing at 250 °C in rev-vdW-DF2. Only bare C atoms and chains become graphite, so any other fragments can jam the face, and delay that by over 100 K. At 400 °C in r²SCAN+rVV10; 325 °C in optB88-vdW the cycles don't settle, but swing, and their mean is given. Such swings need the model's uniform layer, and may not be real.", "rev-vdW-DF2": 50.0, "r²SCAN+rVV10": 0.0, "optB88-vdW": 75.0, "RPBE": 0.0}, {"member": "Ru(10-11)", "note": "With shared crowding, 0 K. The precursor's own deposition leaves 0 K of rev-vdW-DF2's window if its carbon can also become graphite with no barrier. At 375 °C rev-vdW-DF2 favours solid C after Ru(cymene)(chd), by 0.47 eV an atom. The model keeps such atoms on top, for another dose to remove, so a real film may be less pure, or that solid. The precursor's carbon has no sink in the model's main runs, so any that stays shuts the face, and limits the growth by assumption. A lack of deposition by the precursor alone, or a window's upper end, is therefore no sign that it's stable. In the other limit, if its carbon can also become graphite with no barrier, which may be too easy, the precursor alone first goes on depositing at 300 °C in rev-vdW-DF2. Only bare C atoms and chains become graphite, so any other fragments can jam the face, and delay that by over 100 K.", "rev-vdW-DF2": 75.0, "r²SCAN+rVV10": 25.0, "optB88-vdW": 100.0, "RPBE": 0.0}, {"member": "Ru(10-15)", "note": "With shared crowding, 0 K. The precursor's own deposition leaves 0 K of rev-vdW-DF2's window if its carbon can also become graphite with no barrier. At 400 °C rev-vdW-DF2 favours solid C after Ru(cymene)(chd), by 0.36 eV an atom. The model keeps such atoms on top, for another dose to remove, so a real film may be less pure, or that solid. In the model all sites are alike, and each fragment and top has the best place that was found, so on this face every site can act as the step's edge, and the terraces have no paths of their own. As the precursor lands, a ligand already lets go of much of its hold on the metal, so its binding includes that, and its first barriers aren't those of the whole molecule. Whether a search finds such a form is partly chance, and can make similar precursors' binding differ by over 2 eV. The precursor's carbon has no sink in the model's main runs, so any that stays shuts the face, and limits the growth by assumption. A lack of deposition by the precursor alone, or a window's upper end, is therefore no sign that it's stable. In the other limit, if its carbon can also become graphite with no barrier, which may be too easy, the precursor alone first goes on depositing at 225 °C in rev-vdW-DF2. Only bare C atoms and chains become graphite, so any other fragments can jam the face, and delay that by over 100 K. Growth counts as self-limited at 400 to 425 and 550 to 650 °C in rev-vdW-DF2, though it's unlimited at a lower temperature. Only thresholds tell the two apart, so it may still rise in step with the dose. At 275 °C in r²SCAN+rVV10, where no growth is given, Ru starts to deposit within 200 more cycles, though perhaps not as the pure film. A functional was run so long at one temperature at most, so growth may start late at others too.", "rev-vdW-DF2": 25.0, "r²SCAN+rVV10": 25.0, "optB88-vdW": 0.0, "RPBE": 0.0}], "agreement": {"margin": 25.0, "all methods but RPBE": {"on_each_member's_sign": {"agree": 0, "disagree": 0, "too_close_to_tell": 3}, "on_each_pair's_order": {"agree": 0, "disagree": 0, "too_close_to_tell": 3}}, "all methods": {"on_each_member's_sign": {"agree": 0, "disagree": 0, "too_close_to_tell": 3}, "on_each_pair's_order": {"agree": 0, "disagree": 0, "too_close_to_tell": 3}}, "r²SCAN+rVV10 against rev-vdW-DF2": {"on_each_member's_sign": {"agree": 0, "disagree": 0, "too_close_to_tell": 3}, "on_each_pair's_order": {"agree": 0, "disagree": 0, "too_close_to_tell": 3}, "mean_difference": -33.3, "mean_absolute_difference_as_percent_of_the_mean_size": 66.7, "mean_absolute_difference_in_changes_between_members_as_percent_of_their_mean_size": 100.0}, "optB88-vdW against rev-vdW-DF2": {"on_each_member's_sign": {"agree": 2, "disagree": 0, "too_close_to_tell": 1}, "on_each_pair's_order": {"agree": 1, "disagree": 0, "too_close_to_tell": 2}, "mean_difference": 8.33, "mean_absolute_difference_as_percent_of_the_mean_size": 50.0, "mean_absolute_difference_in_changes_between_members_as_percent_of_their_mean_size": 100.0}, "RPBE against rev-vdW-DF2": {"on_each_member's_sign": {"agree": 0, "disagree": 0, "too_close_to_tell": 3}, "on_each_pair's_order": {"agree": 0, "disagree": 0, "too_close_to_tell": 3}, "mean_difference": -50.0, "mean_absolute_difference_as_percent_of_the_mean_size": 100.0, "mean_absolute_difference_in_changes_between_members_as_percent_of_their_mean_size": 100.0}}}]}